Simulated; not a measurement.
{"step": "CNH* → CN* + H*", "face": "NiSi(010)", "method": "r²SCAN+rVV10 single points in two plane-wave PAW programs, our DFT code and VASP 6.6.1 (at 600 eV, mostly on its GW or hard potentials, with real-space projectors and from a rough start in RPBE), on a saddle and the minima on its two sides, as rev-vdW-DF2 made them from a learned potential's path. They share the slab of 80 atoms, the k-mesh and the smearing. Both values are without spin, so that they can be compared. rev-vdW-DF2 found no moment at the saddle, though r²SCAN may have a lower, magnetic state. The minima needn't be the lowest states of the reactants and products, and a star marks what is adsorbed. This tests the programs, and says nothing of the functional's own error.", "bonded": {"before": "C to 2 Ni and 1 Si; N to 1 Si", "top": "C to 1 Ni and 1 Si; N to 1 Si; H to 1 Si", "after": "C to 1 Ni; N to 1 Si; H to 1 Si"}, "top_above_the_minimum_before_it_eV": {"our DFT code": 0.847, "VASP": 0.844, "difference": "0.003 eV, 0.4% of their mean size"}, "top_above_the_minimum_after_it_eV": {"our DFT code": 1.126, "VASP": 1.12, "difference": "0.006 eV, 0.5% of their mean size"}, "run_times": ["r²SCAN+rVV10 single point on a slab in our DFT code, with a search for lower electronic states, 3 runs (83 atoms): 137 to 294 s each on 16 vCPUs (AMD EPYC, Intel Xeon)."]}